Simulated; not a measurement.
{"series": "Diffusion of S in place of Si, with one Si vacancy, along grain boundaries of WSi2 (C11b)", "what_changes": "the boundary", "about": "These values are gathered from the members' own records, and the series may have further members that aren't given here. A pair of members is compared in the methods that have both. The methods disagree on it if two put it in opposite orders, each by more than any stated margin, and it's otherwise too close to tell if one is within that margin. Signs are counted likewise. A percentage is null where the mean size is within the margin. Agreement between methods doesn't show that they're right.", "quantities": [{"quantity": "migration barrier in the easiest direction, in eV", "methods_and_checks": ["r²SCAN forms and saddles in the DFT code, from a learned potential's search, with the other methods as single points on those structures, scaled to their own lattices. They're at 0 K, with one defect in a small periodic cell. Each migration barrier counts from the lowest state in its own cell, so a boundary that binds the mover can have a higher one than the crystal and still carry more. A migration barrier leaves out the cost of forming the defect. Antisites weren't sought beside a guest, while one of the host's own defects stands for any small group that was found with that atom less or more. Too few measurements could be compared to pass or fail our migration barriers in conducting compounds. The mean error of r²SCAN was 1.56 eV for 3 loosely measured activation energies of guests in films of TiN (205% of their size, with all of ours too high). Such measurements disagree widely, and a film may have open gaps between its grains."], "members": [{"member": "(103)[010] symmetric tilt boundary", "r²SCAN": 1.95, "PBEsol": 1.83, "RPBE": 1.69}, {"member": "(211) twin boundary", "r²SCAN": 2.02, "PBEsol": 1.58, "RPBE": 1.79}, {"member": "(112)[1-10] symmetric tilt boundary", "r²SCAN": 2.32, "PBEsol": 2.46, "RPBE": 2.15}, {"member": "(114)[1-10] symmetric tilt boundary", "r²SCAN": 1.93, "PBEsol": 1.78, "RPBE": 1.77}], "agreement": {"margin": 0.05, "all methods": {"on_each_member's_sign": {"agree": 4, "disagree": 0}, "on_each_pair's_order": {"agree": 3, "disagree": 2, "too_close_to_tell": 1}}, "PBEsol against r²SCAN": {"on_each_member's_sign": {"agree": 4, "disagree": 0}, "on_each_pair's_order": {"agree": 3, "disagree": 2, "too_close_to_tell": 1}, "mean_difference": -0.142, "mean_absolute_difference_as_percent_of_the_mean_size": 10.3, "mean_absolute_difference_in_changes_between_members_as_percent_of_their_mean_size": 142.7}, "RPBE against r²SCAN": {"on_each_member's_sign": {"agree": 4, "disagree": 0}, "on_each_pair's_order": {"agree": 4, "disagree": 0, "too_close_to_tell": 2}, "mean_difference": -0.205, "mean_absolute_difference_as_percent_of_the_mean_size": 10.0, "mean_absolute_difference_in_changes_between_members_as_percent_of_their_mean_size": 29.0}}}, {"quantity": "segregation energy of the lowest state, in eV (negative where it's bound)", "methods_and_checks": [{"for": ["(103)[010] symmetric tilt boundary", "(211) twin boundary", "(114)[1-10] symmetric tilt boundary"], "about": "r²SCAN forms and saddles in the DFT code, from a learned potential's search, with the other methods as single points on those structures, scaled to their own lattices. They're at 0 K, with one defect in a small periodic cell. Each migration barrier counts from the lowest state in its own cell, so a boundary that binds the mover can have a higher one than the crystal and still carry more. A migration barrier leaves out the cost of forming the defect. Antisites weren't sought beside a guest, while one of the host's own defects stands for any small group that was found with that atom less or more. Too few measurements could be compared to pass or fail our migration barriers in conducting compounds. The mean error of r²SCAN was 1.56 eV for 3 loosely measured activation energies of guests in films of TiN (205% of their size, with all of ours too high). Such measurements disagree widely, and a film may have open gaps between its grains. The perfect crystal's energy, from which a segregation energy counts, is corrected to a cell of 432 sites, by a method's own change there, or else by that of r²SCAN (or RPBE, for RPBE+D4). In MoSi2 and WSi2 a defect's energy can converge slowly with the cell's size. So a weak binding's sign may differ at a lower coverage. "}, {"for": ["(112)[1-10] symmetric tilt boundary"], "about": "r²SCAN forms and saddles in the DFT code, from a learned potential's search, with the other methods as single points on those structures, scaled to their own lattices. They're at 0 K, with one defect in a small periodic cell. Each migration barrier counts from the lowest state in its own cell, so a boundary that binds the mover can have a higher one than the crystal and still carry more. A migration barrier leaves out the cost of forming the defect. Antisites weren't sought beside a guest, while one of the host's own defects stands for any small group that was found with that atom less or more. Too few measurements could be compared to pass or fail our migration barriers in conducting compounds. The mean error of r²SCAN was 1.56 eV for 3 loosely measured activation energies of guests in films of TiN (205% of their size, with all of ours too high). Such measurements disagree widely, and a film may have open gaps between its grains. In MoSi2 and WSi2 a defect's energy can converge slowly with the cell's size. So a weak binding's sign may differ at a lower coverage. For Si sites at this twin the two cells' errors mostly cancel, so the perfect crystal's usual cell is kept. "}], "members": [{"member": "(103)[010] symmetric tilt boundary", "r²SCAN": -1.23, "PBEsol": -1.12, "RPBE": -1.06}, {"member": "(211) twin boundary", "r²SCAN": -1.47, "PBEsol": -1.14, "RPBE": -1.25}, {"member": "(112)[1-10] symmetric tilt boundary", "r²SCAN": -2.22, "PBEsol": -2.39, "RPBE": -2.12}, {"member": "(114)[1-10] symmetric tilt boundary", "r²SCAN": -2.48, "PBEsol": -2.39, "RPBE": -2.34}], "agreement": {"margin": 0.05, "all methods": {"on_each_member's_sign": {"agree": 4, "disagree": 0}, "on_each_pair's_order": {"agree": 4, "disagree": 0, "too_close_to_tell": 2}}, "PBEsol against r²SCAN": {"on_each_member's_sign": {"agree": 4, "disagree": 0}, "on_each_pair's_order": {"agree": 4, "disagree": 0, "too_close_to_tell": 2}, "mean_difference": 0.09, "mean_absolute_difference_as_percent_of_the_mean_size": 9.5, "mean_absolute_difference_in_changes_between_members_as_percent_of_their_mean_size": 33.8}, "RPBE against r²SCAN": {"on_each_member's_sign": {"agree": 4, "disagree": 0}, "on_each_pair's_order": {"agree": 6, "disagree": 0}, "mean_difference": 0.158, "mean_absolute_difference_as_percent_of_the_mean_size": 8.5, "mean_absolute_difference_in_changes_between_members_as_percent_of_their_mean_size": 8.7}}}, {"quantity": "migration barrier in the easiest direction less the perfect crystal's, in eV", "methods_and_checks": ["r²SCAN forms and saddles in the DFT code, from a learned potential's search, with the other methods as single points on those structures, scaled to their own lattices. They're at 0 K, with one defect in a small periodic cell. Each migration barrier counts from the lowest state in its own cell, so a boundary that binds the mover can have a higher one than the crystal and still carry more. A migration barrier leaves out the cost of forming the defect. Antisites weren't sought beside a guest, while one of the host's own defects stands for any small group that was found with that atom less or more. Too few measurements could be compared to pass or fail our migration barriers in conducting compounds. The mean error of r²SCAN was 1.56 eV for 3 loosely measured activation energies of guests in films of TiN (205% of their size, with all of ours too high). Such measurements disagree widely, and a film may have open gaps between its grains."], "members": [{"member": "(103)[010] symmetric tilt boundary", "r²SCAN": 0.67, "PBEsol": 0.61, "RPBE": 0.52}, {"member": "(211) twin boundary", "r²SCAN": 0.74, "PBEsol": 0.36, "RPBE": 0.63}, {"member": "(112)[1-10] symmetric tilt boundary", "r²SCAN": 1.04, "PBEsol": 1.24, "RPBE": 0.99}, {"member": "(114)[1-10] symmetric tilt boundary", "r²SCAN": 0.65, "PBEsol": 0.56, "RPBE": 0.6}], "agreement": {"margin": 0.05, "all methods": {"on_each_member's_sign": {"agree": 4, "disagree": 0}, "on_each_pair's_order": {"agree": 3, "disagree": 2, "too_close_to_tell": 1}}, "PBEsol against r²SCAN": {"on_each_member's_sign": {"agree": 4, "disagree": 0}, "on_each_pair's_order": {"agree": 3, "disagree": 2, "too_close_to_tell": 1}, "mean_difference": -0.0825, "mean_absolute_difference_as_percent_of_the_mean_size": 23.5, "mean_absolute_difference_in_changes_between_members_as_percent_of_their_mean_size": 142.7}, "RPBE against r²SCAN": {"on_each_member's_sign": {"agree": 4, "disagree": 0}, "on_each_pair's_order": {"agree": 4, "disagree": 0, "too_close_to_tell": 2}, "mean_difference": -0.09, "mean_absolute_difference_as_percent_of_the_mean_size": 11.6, "mean_absolute_difference_in_changes_between_members_as_percent_of_their_mean_size": 29.0}}}, {"quantity": "activation energy of that mover's dilute flux in the easiest direction less the perfect crystal's, in eV (with the segregation energy counted)", "methods_and_checks": [{"for": ["(103)[010] symmetric tilt boundary", "(114)[1-10] symmetric tilt boundary"], "about": "r²SCAN forms and saddles in the DFT code, from a learned potential's search, with the other methods as single points on those structures, scaled to their own lattices. They're at 0 K, with one defect in a small periodic cell. Each migration barrier counts from the lowest state in its own cell, so a boundary that binds the mover can have a higher one than the crystal and still carry more. A migration barrier leaves out the cost of forming the defect. Antisites weren't sought beside a guest, while one of the host's own defects stands for any small group that was found with that atom less or more. Too few measurements could be compared to pass or fail our migration barriers in conducting compounds. The mean error of r²SCAN was 1.56 eV for 3 loosely measured activation energies of guests in films of TiN (205% of their size, with all of ours too high). Such measurements disagree widely, and a film may have open gaps between its grains. The perfect crystal's energy, from which a segregation energy counts, is corrected to a cell of 432 sites, by a method's own change there, or else by that of r²SCAN (or RPBE, for RPBE+D4). In MoSi2 and WSi2 a defect's energy can converge slowly with the cell's size. So a weak binding's sign may differ at a lower coverage. "}, {"for": ["(112)[1-10] symmetric tilt boundary"], "about": "r²SCAN forms and saddles in the DFT code, from a learned potential's search, with the other methods as single points on those structures, scaled to their own lattices. They're at 0 K, with one defect in a small periodic cell. Each migration barrier counts from the lowest state in its own cell, so a boundary that binds the mover can have a higher one than the crystal and still carry more. A migration barrier leaves out the cost of forming the defect. Antisites weren't sought beside a guest, while one of the host's own defects stands for any small group that was found with that atom less or more. Too few measurements could be compared to pass or fail our migration barriers in conducting compounds. The mean error of r²SCAN was 1.56 eV for 3 loosely measured activation energies of guests in films of TiN (205% of their size, with all of ours too high). Such measurements disagree widely, and a film may have open gaps between its grains. In MoSi2 and WSi2 a defect's energy can converge slowly with the cell's size. So a weak binding's sign may differ at a lower coverage. For Si sites at this twin the two cells' errors mostly cancel, so the perfect crystal's usual cell is kept. "}], "members": [{"member": "(103)[010] symmetric tilt boundary", "r²SCAN": -0.56, "PBEsol": -0.51, "RPBE": -0.53}, {"member": "(112)[1-10] symmetric tilt boundary", "r²SCAN": -1.18, "PBEsol": -1.15, "RPBE": -1.13}, {"member": "(114)[1-10] symmetric tilt boundary", "r²SCAN": -1.83, "PBEsol": -1.83, "RPBE": -1.73}], "agreement": {"margin": 0.05, "all methods": {"on_each_member's_sign": {"agree": 3, "disagree": 0}, "on_each_pair's_order": {"agree": 3, "disagree": 0}}, "PBEsol against r²SCAN": {"on_each_member's_sign": {"agree": 3, "disagree": 0}, "on_each_pair's_order": {"agree": 3, "disagree": 0}, "mean_difference": 0.0267, "mean_absolute_difference_as_percent_of_the_mean_size": 2.2, "mean_absolute_difference_in_changes_between_members_as_percent_of_their_mean_size": 3.9}, "RPBE against r²SCAN": {"on_each_member's_sign": {"agree": 3, "disagree": 0}, "on_each_pair's_order": {"agree": 3, "disagree": 0}, "mean_difference": 0.06, "mean_absolute_difference_as_percent_of_the_mean_size": 5.0, "mean_absolute_difference_in_changes_between_members_as_percent_of_their_mean_size": 5.5}}}]}